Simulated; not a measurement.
{"material": "P4₂/mnm FeGa₃(111) on R-3m KErTe₂(0001)", "family": "junctions of semiconductors and insulators", "design": {"substrate": "KErTe2", "film": "FeGa3", "fit": 1}, "method": "One abrupt interface between two stoichiometric slabs in vacuum, at 0 K, with the film strained to the substrate. Indices are on the axes of each space group's standard setting. Each crystal was relaxed beforehand in r²SCAN+rVV10 in VASP. The learned potential PET-MAD ranked its faces and endings, and with D3 chose the arrangement, and but for magnetic metals and some other magnets set the film's thinning and inner displacements and each slab's far face, which DFT holds as they are. r²SCAN+rVV10 in our DFT code (PAW, 480 eV, dipole correction) relaxed up to 6 Å on each side of the interface, and the same atoms of each slab alone, for up to three pairs of endings. The values are those of the pair with the highest work of separation less the cost of its two cuts, which is the potential's less what the bare slabs gain in DFT. Band edges are those of the unstrained bulk crystals in HSE06, plus any spin–orbit shift from r²SCAN in VASP, lined up by the atoms' potentials in each slab's middle, and followed to the interface along any field there.", "check_against_measurements": {"summary": "The valence offsets were compared with published measurements on 103 pairs, whatever face was measured, and the conduction offsets on 40, many of them derived from measured gaps. They were 0.91 and 0.93 eV off (root mean square). Half of the valence offsets were within 0.38 eV, but 19 missed by over 1 eV, and the worst by 3.9 eV. Sorted afterwards, those with a face that is said to be made neutral by a partly filled plane, or with a warning of a field, did no better than predicting no change, and those with a gap of over 6 eV were about 1.2 eV off. The work and the dipole are unchecked. About a fifth of the library was added after this comparison: most of its magnets, ordered alloys and semimetals, every crystal of over 24 atoms, and those with Pr, Nd or a noble gas.", "properties": {"valence offset": {"bar": "missed, with a mean error in a change of 0.92 eV, against a bar of 0.35 and 1.76 for predicting no change", "least_change_taken_as_resolved": "0.95 eV"}, "conduction offset": {"bar": "missed, with a mean error in a change of 0.70 eV, against a bar of 0.35 and 1.42 for predicting no change", "least_change_taken_as_resolved": "0.95 eV"}}}, "known_limit": "Where our DFT code holds a lanthanide's 4f shell in the core, it uses pslibrary's PAW files with an added f projector. That projector was set by agreement with VASP, so a repeat in VASP isn't wholly independent.", "warnings": ["The 4f electrons of Er are held in the core, as for a trivalent atom, by pslibrary's PAW files with an added f projector that was set by agreement with VASP.", "Nothing tests how far the two crystals would react in time, or whether this interface could be grown. Other faces, endings or oxygen contents can give very different values."], "caution": "Some of these results are doubtful; see the notes after them.", "substrate": {"formula": "KErTe2", "space_group": "R-3m", "lattice_lengths_A": [4.428, 4.428, 24.321], "face": "(0001)", "cells_in_the_ending": 2, "outer_planes_before_relaxing": "K, Te₂ at 2.4 Å", "on_the_relaxed_bare_face": "each element's outermost atom lies at a depth of 0.0 Å for K, 2.0 Å for Te and 3.7 Å for Er", "hse06_gap_eV": 1.65, "r2scan_rvv10_gap_without_spin_orbit_coupling_eV": 1.6, "spin_orbit_coupling_included": true, "bare_ionisation_energy_eV": 1.75, "bare_electron_affinity_eV": 0.1}, "film": {"formula": "FeGa3", "space_group": "P4_2/mnm", "lattice_lengths_A": [6.168, 6.168, 6.461], "face": "(111)", "cells_in_the_ending": 1, "outer_planes_before_relaxing": "Ga₂, FeGa₂ at 1.1 Å, Fe₂Ga₃ at 1.9 Å, Ga at 2.2 Å (the cut goes through a plane of Ga₃, and leaves it partly filled, with Ga₂)", "on_the_relaxed_bare_face": "each element's outermost atom lies at a depth of 0.0 Å for Ga and 1.2 Å for Fe", "note": "The lattice lengths are the unstrained crystal's, and the bare levels the strained film's.", "hse06_gap_eV": 0.92, "r2scan_rvv10_gap_without_spin_orbit_coupling_eV": 0.58, "spin_orbit_coupling_included": true, "bare_ionisation_energy_eV": 4.66, "bare_electron_affinity_eV": 3.74}, "fit": "1 cell of FeGa₃(111) on 4 of KErTe₂(0001), with [01-1] along [1-210], in 67.9 Å² and 160 atoms; the film is strained by +1.5% and −1.6% in the plane and +0.1% along its normal", "values": {"valence_offset_eV": 0.09, "conduction_offset_eV": -0.63, "work_of_separation_J_per_m2": 0.65, "shortest_distance_across_A": 2.77, "interface_dipole_eV": 3.0, "alignment": "between types I and II, as the two valence edges are nearly level"}, "standard_errors": {"work_of_separation_J_per_m2": 0.04, "valence_offset_eV": 0.11, "conduction_offset_eV": 0.11, "interface_dipole_eV": 0.01, "shortest_distance_across_A": 0.04}, "definitions": {"valence_offset_eV": "The film's valence edge less the substrate's.", "conduction_offset_eV": "The film's conduction edge less the substrate's.", "work_of_separation_J_per_m2": "The energy to part the interface into two relaxed slabs, with the film still strained.", "shortest_distance_across_A": "The shortest distance between an atom of the substrate and one of the film.", "interface_dipole_eV": "How far joining raises the film's levels against the substrate's, from where a common vacuum level puts them.", "standard_errors": "Rough allowances for tied endings, a field in a slab, charge in r²SCAN's bands or a semimetal's gap on the k-mesh. They aren't statistical, and leave out the method's own error."}, "search": ["the learned potential PET-MAD, with D3's dispersion, relaxed 96 placings of 2 pairs of endings, and has a work of separation of 0.70 J/m² for this one", "KErTe₂(0001) is made neutral by a partly filled outer plane, and ends, before relaxing and in 2 cells of its face, in K, Te₂ at 2.4 Å", "FeGa₃ ends, before relaxing and in one cell of its face, in Ga₂, FeGa₂ at 1.1 Å, Fe₂Ga₃ at 1.9 Å, Ga at 2.2 Å (the cut goes through a plane of Ga₃, and leaves it partly filled, with Ga₂)", "the potential has no spin, and was given Y in place of Er"], "other_endings": ["in the same DFT with FeGa₃ ending in Ga₂, FeGa₂ at 0.9 Å, Fe₂Ga₃ at 1.8 Å, Ga at 2.1 Å (the cut goes through a plane of Ga₄, and leaves it partly filled, with Ga₂), which ranks 0.02 J/m² behind: valence offset −0.13 eV, conduction offset −0.86 eV, dipole +2.98 eV and work of separation 0.58 J/m², with a bare ionisation energy of 4.86 eV for FeGa₃ and Ga–Te nearest across (its joined cell's furthest atom, of Ga, moved 0.83 Å; less sure, for next to no gap in the joined cell and states deep in a bare slab's gap)", "another pair of endings ties with the first, in this ranking or in the potential's alone, so its values could have come first"], "bonding": "shortest distance across 2.77 Å (Ga–Te, the film's atom first); contacts within 1.17 times their covalent radii and 0.7 Å of both atoms' shortest: Ga–Te 1.5 per nm² at 2.77 Å, Ga–K 14.7 per nm² at 3.20–3.62 Å, Fe–K 2.9 per nm² at 3.49–3.73 Å", "structure": {"cell_A": [[-8.857, 0.0, 0.0], [4.428, -7.67, 0.0], [0.0, 0.0, 64.0]], "symbols": "K Te Te Er Er Te Te K K Te Te Er Er Te Te K K Te Te Er Er Te Te K K Te Te Er Er Te Te K K Te Te Er Er Te Te K K Te Te Er Er Te Te K Ga Ga Ga Ga Fe Ga Fe Fe Ga Ga Ga Fe Ga Ga Ga Ga Ga Ga Ga Ga Fe Ga Fe Fe Ga Ga Ga Fe Ga Ga Ga Ga Ga Ga Ga Ga Fe Ga Fe Fe Ga Ga Ga Fe Ga Ga Ga Ga Ga Ga Ga Ga Fe Ga Fe Fe Ga Ga Ga Fe Ga Ga Ga Ga Ga Ga Ga Ga Fe Ga Fe Fe Ga Ga Ga Fe Ga Ga Ga Ga Ga Ga Ga Ga Fe Ga Fe Fe Ga Ga Ga Fe Ga Ga Ga Ga Ga Ga Ga Ga Fe Ga Fe Fe Ga Ga Ga Fe Ga Ga Ga Ga", "substrate_atoms": 48, "positions_from_the_learned_potential_A": [[-2.23, -3.85, 6.97], [-4.46, -5.13, 8.97], [0.04, -5.1, 8.97], [0.01, -2.55, 10.72], [-2.23, -6.4, 10.7], [-2.21, -3.84, 12.44], [-4.43, -7.67, 12.44], [-0.0, -5.11, 14.79], [-4.43, -5.11, 14.79], [-2.21, -6.39, 17.15], [-0.0, -2.56, 17.15], [2.21, -3.84, 18.85], [-2.21, -3.84, 18.85], [0.0, -5.11, 20.55], [-4.43, -5.11, 20.55], [-0.0, -2.56, 22.9], [-2.21, -6.39, 22.9], [-2.21, -3.84, 25.25], [2.21, -3.84, 25.25], [-4.46, -5.11, 26.96], [0.05, -5.09, 27.03], [0.03, -2.53, 28.73], [-2.29, -6.45, 28.82], [-2.32, -3.55, 30.85], [-4.44, -0.01, 6.97], [-6.68, -1.3, 8.97], [-2.18, -1.26, 8.97], [2.23, -6.39, 10.72], [-4.45, -2.57, 10.7], [0.0, -7.67, 12.44], [-6.64, -3.84, 12.44], [-2.21, -1.28, 14.79], [-6.64, -1.28, 14.79], [-4.43, -2.56, 17.15], [2.21, -6.39, 17.15], [-0.0, -0.0, 18.85], [-4.43, -0.0, 18.85], [-2.21, -1.28, 20.55], [-6.64, -1.28, 20.55], [2.21, -6.39, 22.9], [-4.43, -2.56, 22.9], [-4.43, -0.0, 25.25], [-0.0, -0.0, 25.25], [-6.67, -1.32, 26.98], [-2.2, -1.26, 27.01], [2.29, -6.33, 28.69], [-4.48, -2.59, 28.6], [-4.16, -0.15, 30.67], [-3.45, -6.3, 57.03], [-7.69, -1.66, 56.76], [-3.04, -3.23, 55.94], [-1.72, -0.8, 55.99], [-4.02, -1.08, 55.8], [-1.51, -7.46, 55.37], [-8.53, -0.08, 55.18], [-2.77, -5.38, 55.07], [-5.7, -2.81, 55.55], [1.01, -6.4, 55.54], [-5.19, -5.53, 54.95], [1.7, -4.38, 54.5], [0.66, -2.21, 54.18], [-0.69, -4.59, 54.41], [-3.78, -1.23, 53.54], [-3.4, -4.03, 53.32], [-1.17, -0.18, 53.36], [-3.0, -6.84, 53.18], [1.45, -5.85, 52.59], [-6.01, -3.44, 52.58], [0.4, -3.64, 52.24], [-1.59, -2.5, 51.83], [-4.02, -2.67, 51.55], [-2.64, -0.29, 51.56], [-1.12, -5.31, 51.61], [-7.76, -1.5, 51.52], [-5.07, -0.49, 51.28], [-2.63, -7.0, 50.89], [-3.72, -4.83, 50.61], [3.8, -7.18, 50.6], [0.75, -3.85, 49.91], [1.15, -6.63, 49.76], [-5.49, -2.79, 49.75], [-2.86, -1.73, 49.59], [-7.28, -0.76, 48.89], [-1.48, -6.08, 48.9], [-3.92, -6.26, 48.61], [-5.9, -5.1, 48.23], [0.54, -5.32, 47.94], [-6.95, -2.91, 47.95], [-0.99, -0.27, 47.94], [-3.21, -4.11, 47.94], [-0.51, -3.13, 47.66], [-2.49, -1.96, 47.27], [0.85, -7.46, 46.99], [-4.93, -2.15, 46.98], [-3.55, -6.49, 46.29], [-7.58, -1.59, 46.14], [-0.92, -5.42, 46.13], [1.7, -4.37, 45.97], [-2.71, -3.39, 45.28], [-1.35, -1.05, 45.28], [-3.78, -1.22, 44.99], [-5.77, -0.07, 44.61], [-8.19, -0.28, 44.32], [-2.38, -5.54, 44.33], [-5.29, -2.91, 44.32], [1.36, -6.74, 44.32], [-4.8, -5.76, 44.04], [2.07, -4.6, 43.65], [0.98, -2.43, 43.37], [-0.36, -4.78, 43.36], [-3.41, -1.45, 42.67], [-3.01, -4.23, 42.52], [-0.79, -0.39, 42.51], [-2.59, -7.0, 42.35], [1.85, -6.03, 41.66], [-5.64, -3.68, 41.66], [0.78, -3.85, 41.37], [-1.2, -2.7, 40.99], [-3.62, -2.92, 40.7], [-2.25, -0.51, 40.71], [-0.72, -5.54, 40.7], [-7.36, -1.71, 40.7], [-4.67, -0.72, 40.42], [-2.22, -7.23, 40.04], [-3.31, -5.06, 39.75], [4.2, -7.42, 39.75], [1.15, -4.09, 39.06], [1.55, -6.86, 38.9], [-5.08, -3.02, 38.89], [-2.45, -1.97, 38.73], [-6.87, -0.99, 38.04], [-1.08, -6.32, 38.04], [-3.51, -6.49, 37.75], [-5.5, -5.33, 37.33], [0.94, -5.52, 37.1], [-6.55, -3.12, 37.08], [-0.61, -0.5, 37.11], [-2.81, -4.33, 37.07], [-0.12, -3.32, 36.83], [-2.11, -2.18, 36.41], [1.26, -7.65, 36.1], [-4.54, -2.36, 36.06], [-3.2, -6.72, 35.44], [-7.19, -1.81, 35.25], [-0.59, -5.66, 35.36], [2.04, -4.57, 35.1], [-2.41, -3.61, 34.31], [-0.98, -1.27, 34.47], [-3.4, -1.4, 34.14], [-5.4, -0.27, 33.73], [-7.86, -0.47, 33.42], [-2.03, -5.79, 33.55], [-4.86, -2.99, 33.16], [1.8, -6.97, 33.34], [-4.44, -5.7, 33.24], [2.33, -4.7, 32.84], [1.38, -2.58, 32.55], [-0.0, -4.97, 32.78], [-0.8, -0.57, 31.85], [-2.7, -6.83, 31.57]], "relaxed_positions_A": [[-2.23, -3.85, 6.97], [-4.46, -5.13, 8.97], [0.04, -5.1, 8.97], [0.01, -2.55, 10.72], [-2.23, -6.4, 10.7], [-2.21, -3.84, 12.44], [-4.43, -7.67, 12.44], [0.0, -5.11, 14.79], [-4.43, -5.11, 14.79], [-2.21, -6.39, 17.15], [0.0, -2.56, 17.15], [2.21, -3.84, 18.85], [-2.21, -3.84, 18.85], [0.0, -5.11, 20.55], [-4.43, -5.11, 20.55], [0.0, -2.56, 22.9], [-2.21, -6.39, 22.9], [-2.21, -3.84, 25.25], [2.21, -3.84, 25.25], [-4.46, -5.11, 26.92], [0.05, -5.08, 26.99], [0.02, -2.52, 28.68], [-2.29, -6.46, 28.8], [-2.32, -3.53, 30.81], [-4.44, -0.01, 6.97], [-6.68, -1.3, 8.97], [-2.18, -1.26, 8.97], [2.23, -6.39, 10.72], [-4.45, -2.57, 10.7], [0.0, -7.67, 12.44], [-6.64, -3.84, 12.44], [-2.21, -1.28, 14.79], [-6.64, -1.28, 14.79], [-4.43, -2.56, 17.15], [2.21, -6.39, 17.15], [0.0, 0.0, 18.85], [-4.43, 0.0, 18.85], [-2.21, -1.28, 20.55], [-6.64, -1.28, 20.55], [2.21, -6.39, 22.9], [-4.43, -2.56, 22.9], [-4.43, 0.0, 25.25], [0.0, 0.0, 25.25], [-6.67, -1.31, 26.94], [-2.2, -1.26, 26.97], [2.28, -6.33, 28.62], [-4.49, -2.6, 28.55], [-4.15, -0.16, 30.62], [-3.45, -6.29, 56.97], [-7.69, -1.66, 56.7], [-3.04, -3.23, 55.88], [-1.72, -0.8, 55.93], [-4.02, -1.08, 55.75], [-1.51, -7.46, 55.31], [-8.53, -0.08, 55.12], [-2.77, -5.38, 55.02], [-5.7, -2.81, 55.5], [1.01, -6.4, 55.48], [-5.19, -5.53, 54.89], [1.7, -4.38, 54.44], [0.66, -2.21, 54.13], [-0.69, -4.58, 54.35], [-3.78, -1.22, 53.48], [-3.4, -4.02, 53.26], [-1.17, -0.18, 53.3], [-2.99, -6.84, 53.12], [1.45, -5.84, 52.53], [-6.01, -3.44, 52.52], [0.41, -3.64, 52.18], [-1.59, -2.5, 51.77], [-4.02, -2.67, 51.49], [-2.64, -0.29, 51.5], [-1.12, -5.31, 51.55], [-7.76, -1.5, 51.46], [-5.07, -0.49, 51.22], [-2.62, -7.0, 50.84], [-3.72, -4.83, 50.55], [3.8, -7.18, 50.55], [0.75, -3.85, 49.86], [1.15, -6.62, 49.7], [-5.48, -2.78, 49.69], [-2.86, -1.73, 49.53], [-7.28, -0.76, 48.84], [-1.48, -6.08, 48.84], [-3.92, -6.25, 48.55], [-5.9, -5.1, 48.17], [0.54, -5.31, 47.88], [-6.95, -2.9, 47.89], [-0.99, -0.27, 47.88], [-3.2, -4.11, 47.89], [-0.51, -3.12, 47.6], [-2.49, -1.96, 47.22], [0.85, -7.46, 46.93], [-4.92, -2.15, 46.93], [-3.54, -6.48, 46.24], [-7.57, -1.59, 46.08], [-0.92, -5.42, 46.07], [1.71, -4.36, 45.91], [-2.71, -3.39, 45.22], [-1.35, -1.04, 45.22], [-3.78, -1.22, 44.93], [-5.77, -0.06, 44.55], [-8.18, -0.28, 44.26], [-2.38, -5.54, 44.27], [-5.28, -2.9, 44.26], [1.36, -6.74, 44.27], [-4.8, -5.76, 43.98], [2.08, -4.6, 43.6], [0.98, -2.43, 43.31], [-0.36, -4.78, 43.31], [-3.41, -1.45, 42.62], [-3.01, -4.22, 42.46], [-0.79, -0.38, 42.45], [-2.59, -7.0, 42.29], [1.85, -6.03, 41.6], [-5.64, -3.68, 41.6], [0.78, -3.85, 41.31], [-1.2, -2.7, 40.93], [-3.62, -2.91, 40.64], [-2.25, -0.5, 40.65], [-0.72, -5.54, 40.65], [-7.36, -1.71, 40.65], [-4.67, -0.72, 40.36], [-2.22, -7.23, 39.98], [-3.31, -5.06, 39.69], [4.2, -7.42, 39.69], [1.15, -4.08, 39.0], [1.55, -6.86, 38.84], [-5.08, -3.02, 38.83], [-2.45, -1.96, 38.67], [-6.87, -0.99, 37.98], [-1.08, -6.31, 37.98], [-3.51, -6.49, 37.69], [-5.51, -5.32, 37.3], [0.94, -5.53, 37.03], [-6.54, -3.13, 37.02], [-0.6, -0.5, 37.05], [-2.81, -4.33, 37.01], [-0.1, -3.33, 36.75], [-2.1, -2.19, 36.35], [1.29, -7.66, 36.03], [-4.52, -2.37, 36.0], [-3.18, -6.72, 35.38], [-7.15, -1.78, 35.22], [-0.6, -5.68, 35.32], [2.03, -4.54, 35.05], [-2.4, -3.59, 34.27], [-0.96, -1.28, 34.43], [-3.38, -1.4, 34.06], [-5.38, -0.26, 33.66], [-7.82, -0.49, 33.36], [-2.02, -5.76, 33.48], [-4.85, -3.0, 33.12], [1.77, -6.94, 33.31], [-4.4, -5.67, 33.17], [2.33, -4.7, 32.76], [1.42, -2.58, 32.5], [0.0, -4.98, 32.72], [-0.82, -0.43, 31.93], [-2.63, -6.86, 31.53]], "largest_force_eV_per_A": 0.052}, "notes_on_the_results": {"warnings": ["KErTe₂'s bare levels, and so the dipole, are those of its partly filled plane, and may be far from a real surface's. So may the line-up, where the crystals hardly bond.", "Alone, the slab of FeGa₃ carries a field, by which its bare levels were moved 0.13 eV.", "Alone, the slab of FeGa₃ has states deep in its gap, as a face that isn't fully reconstructed does. Its bare levels, the dipole and the work may therefore be far from a real surface's, and so may the line-up where the crystals hardly bond.", "The joined cell has next to no gap in r²SCAN, so the offsets depend on how the states there are filled."]}, "run_times": ["structure search with the learned potential PET-MAD and D3 (160 atoms): 466 s on 16 vCPUs (AMD EPYC).", "r²SCAN+rVV10 potentials and edges of a bulk crystal in our DFT code, 2 runs (4 to 16 atoms): 7 s each on 16 vCPUs (AMD EPYC).", "HSE06 band edges of a bulk crystal in our DFT code (4 atoms): 27 s on 16 vCPUs (AMD EPYC).", "HSE06 band edges of a bulk crystal in our DFT code (16 atoms): 9 s on 60 vCPUs (AMD EPYC).", "r²SCAN+rVV10 relaxation of a slab in our DFT code, 5 runs (48 to 160 atoms): 53 to 704 s each on 16 vCPUs (AMD EPYC, Intel Xeon).", "r²SCAN+rVV10 single point of a slab in our DFT code, 2 runs (160 atoms): 318 to 458 s each on 60 vCPUs (AMD EPYC, Intel Xeon).", "r²SCAN+rVV10 single point of a slab in our DFT code, 3 runs (48 to 112 atoms): 59 to 241 s each on 16 vCPUs (AMD EPYC)."]}